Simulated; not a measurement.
{"formula": "CsCmO2", "space_group": "P6_3/mmc", "property": "magnetic ground state among collinear orders", "method": {"name": "r²SCAN", "program": "dft", "known_error": "On compounds of Ce, Yb and the actinides in our tests, it told rightly whether a magnet has a net moment or is an antiferromagnet in 29 of 41, and gave moments to 30 of 43 that have no magnetic order."}, "notes": ["The moments are spins alone, and a site's is that within a sphere whose radius is about 0.4 of its atom's shortest bond.", "The values with spin–orbit coupling rest on a further run, with no atom moved and the spins started along c. All the others leave it out.", "Nearly all the compounds of Cm from which the hull is built are copies of like elements' compounds, so a missing competing phase is likelier than usual.", "The gap in r²SCAN is typically 20 to 30% too narrow, by our tests.", "With spin–orbit coupling a gap in r²SCAN is usually too narrow, so it needn't be nearer the real one than the gap without."], "caution": "Some of these results are doubtful; see the notes after them.", "structure": {"cell": {"a": 3.646, "c": 13.744}, "sites": [["Cs", "2c", "1/3", "2/3", 0.25], ["Cm", "2a", 0, 0, 0], ["O", "4f", "1/3", "2/3", 0.5849]], "relaxed_in": "r²SCAN", "starting_structure": "a guess, made by putting other elements into another crystal's structure, with its cell estimated from like compounds, by learned potentials and a fit to DFT's volumes"}, "values": {"magnetic_order": "antiferromagnetic", "kind_of_order_is_decided_in_this_method": true, "net_moment_μB_per_formula_unit": 0.0, "site_moments_μB": {"Cm": [6.43, -6.43]}, "with_spin_orbit": {"sizes_of_spin_moments_μB": {"Cm": 6.25}}, "without_it_on_the_same_k_points": {"sizes_of_spin_moments_μB": {"Cm": 6.43}}, "list_of_orders": [{"order": "spins opposed in 2/3 of the Cm–Cm pairs at 3.65 Å, 1/3 at 6.32 Å and none at 6.87 Å", "energy_meV_per_magnetic_atom": -21}, {"order": "spins opposed in 2/3 of the Cm–Cm pairs at 3.65 Å, 1/3 at 6.32 Å and all at 6.87 Å", "energy_meV_per_magnetic_atom": -21}, {"order": "the ground state's order (spins opposed in 2/3 of the Cm–Cm pairs at 3.65 Å, 2/3 at 6.32 Å and all at 6.87 Å)", "energy_meV_per_magnetic_atom": -21}, {"order": "spins opposed in 2/3 of the Cm–Cm pairs at 3.65 Å, 2/3 at 6.32 Å and none at 6.87 Å", "energy_meV_per_magnetic_atom": -21}, {"order": "parallel spins", "energy_meV_per_magnetic_atom": 0}]}, "ground_state": {"method": "r²SCAN", "program": "dft", "energy_above_hull_meV_per_atom": 0}, "notes_on_the_results": {"notes": ["By their coarse meshes of k-points, the list's energies can be several meV off.", "Spins are opposed in 2/3 of the Cm–Cm pairs at 3.65 Å. The spins form alternating (102) layers, 2.9 Å apart.", "This is the lowest state found from eight collinear starts. The list's distances and energies, per Cm, are from rougher runs with fewer k-points, on the structure relaxed from parallel spins. With the two compared states relaxed and with the full k-points, this state lies 21 meV per Cm below parallel spins. The order that is lowest in the list ends 0.1 meV per Cm above this one. The list leaves out further states, from −21 up.", "By our own fit to the orders' energies, the Cm–Cm pairs at 3.65 Å favour opposed spins, yet this order has 1/3 of them parallel. So a non-collinear order, which this search leaves out, may be lower."]}}